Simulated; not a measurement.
{"material": "Fm-3m PbSe(100) on Pm-3m Ca₃PN(100)", "family": "junctions of semiconductors and insulators", "design": {"substrate": "Ca3PN", "film": "PbSe", "fit": 1}, "method": "One abrupt interface between two stoichiometric slabs in vacuum, at 0 K, with the film strained to the substrate. Indices are on the axes of each space group's standard setting. Each crystal was relaxed beforehand in r²SCAN+rVV10 in VASP. The learned potential PET-MAD ranked its faces and endings, and with D3 chose the arrangement, and but for magnetic metals and some other magnets set the film's thinning and inner displacements and each slab's far face, which DFT holds as they are. r²SCAN+rVV10 in our DFT code (PAW, 480 eV, dipole correction) relaxed up to 6 Å on each side of the interface, and the same atoms of each slab alone, for up to three pairs of endings. The values are those of the pair with the highest work of separation less the cost of its two cuts, which is the potential's. Band edges are those of the unstrained bulk crystals in HSE06, plus any spin–orbit shift, lined up by the atoms' potentials in each slab's middle, and followed to the interface along any field there. The spin–orbit shifts of PbSe are HSE06's own, on that build. They're how far the whole zone's edges move, against the mean potential, when the coupling is turned on.", "check_against_measurements": {"summary": "The valence offsets were compared with published measurements on 103 pairs, whatever face was measured, and the conduction offsets on 40, many of them derived from measured gaps. They were 0.91 and 0.93 eV off (root mean square). Half of the valence offsets were within 0.38 eV, but 19 missed by over 1 eV, and the worst by 3.9 eV. Sorted afterwards, those with a face that is said to be made neutral by a partly filled plane, or with a warning of a field, did no better than predicting no change, and those with a gap of over 6 eV were about 1.2 eV off. The work and the dipole are unchecked. About a fifth of the library was added after this comparison: most of its magnets, ordered alloys and semimetals, every crystal of over 24 atoms, and those with Pr, Nd or a noble gas.", "properties": {"valence offset": {"bar": "missed, with a mean error in a change of 0.92 eV, against a bar of 0.35 and 1.76 for predicting no change", "least_change_taken_as_resolved": "0.95 eV"}, "conduction offset": {"bar": "missed, with a mean error in a change of 0.70 eV, against a bar of 0.35 and 1.42 for predicting no change", "least_change_taken_as_resolved": "0.95 eV"}}}, "known_limit": "Our DFT code often warns that a k-mesh, which is shifted off Γ, lacks the crystal's symmetry. For 107 bulk crystals with that warning, the HSE06 gaps were within 0.1 eV of VASP's. Its effect on the slabs is untested.", "warnings": ["Nothing tests how far the two crystals would react in time, or whether this interface could be grown. Other faces, endings or oxygen contents can give very different values."], "caution": "Some of these results are doubtful; see the notes after them.", "substrate": {"formula": "Ca3PN", "space_group": "Pm-3m", "lattice_lengths_A": [4.697, 4.697, 4.697], "face": "(100)", "cells_in_the_ending": 2, "outer_planes_before_relaxing": "Ca₂N, Ca₂P₂ at 2.3 Å", "on_the_relaxed_bare_face": "each element's outermost atom lies at a depth of 0.0 Å for Ca, 0.1 Å for N and 2.2 Å for P", "hse06_gap_eV": 1.62, "r2scan_rvv10_gap_without_spin_orbit_coupling_eV": 1.11, "spin_orbit_coupling_included": false, "bare_ionisation_energy_eV": 2.86, "bare_electron_affinity_eV": 1.24}, "film": {"formula": "PbSe", "space_group": "Fm-3m", "lattice_lengths_A": [6.145, 6.145, 6.145], "face": "(100)", "cells_in_the_ending": 1, "outer_planes_before_relaxing": "PbSe, PbSe at 3.1 Å", "on_the_relaxed_bare_face": "each element's outermost atom lies at a depth of 0.0 Å for Se and 0.1 Å for Pb", "note": "The lattice lengths are the unstrained crystal's, and the bare levels the strained film's.", "hse06_gap_eV": 0.15, "r2scan_rvv10_gap_without_spin_orbit_coupling_eV": 0.57, "spin_orbit_coupling_included": true, "bare_ionisation_energy_eV": 4.41, "bare_electron_affinity_eV": 4.25}, "fit": "5 cells of PbSe(100) on 4 of Ca₃PN(100), with [031] along [001], in 88.3 Å² and 180 atoms; the film is strained by −3.3% and −3.3% in the plane and +1.0% along its normal", "values": {"valence_offset_eV": null, "conduction_offset_eV": null, "work_of_separation_J_per_m2": 1.01, "shortest_distance_across_A": 2.18, "interface_dipole_eV": null, "alignment": null}, "standard_errors": {"valence_offset_eV": null, "conduction_offset_eV": null, "interface_dipole_eV": null}, "definitions": {"valence_offset_eV": "The film's valence edge less the substrate's.", "conduction_offset_eV": "The film's conduction edge less the substrate's.", "work_of_separation_J_per_m2": "The energy to part the interface into two relaxed slabs, with the film still strained.", "shortest_distance_across_A": "The shortest distance between an atom of the substrate and one of the film.", "interface_dipole_eV": "How far joining raises the film's levels against the substrate's, from where a common vacuum level puts them.", "standard_errors": "Rough allowances for tied endings, a field in a slab, charge in r²SCAN's bands or a semimetal's gap on the k-mesh. They aren't statistical, and leave out the method's own error."}, "search": ["the learned potential PET-MAD, with D3's dispersion, relaxed 32 placings of 2 pairs of endings, and has a work of separation of 1.16 J/m² for this one", "Ca₃PN(100) is made neutral by a partly filled outer plane, and ends, before relaxing and in 2 cells of its face, in Ca₂N, Ca₂P₂ at 2.3 Å", "PbSe ends, before relaxing and in one cell of its face, in PbSe, PbSe at 3.1 Å"], "other_endings": [], "bonding": "shortest distance across 2.18 Å (Pb–N, the film's atom first); contacts within 1.17 times their covalent radii and 0.7 Å of both atoms' shortest: Pb–N 2.3 per nm² at 2.18–2.27 Å, Se–Ca 7.9 per nm² at 2.80–3.29 Å, Pb–Ca 1.1 per nm² at 3.49 Å", "structure": {"cell_A": [[0.0, 9.395, 0.0], [-9.395, 0.0, 0.0], [0.0, 0.0, 61.44]], "symbols": "Ca Ca N Ca P Ca P Ca Ca N Ca Ca N Ca P Ca P Ca Ca N Ca Ca N Ca P Ca P Ca Ca N Ca Ca N Ca P Ca P Ca Ca N Ca Ca N Ca P Ca P Ca Ca N Ca Ca N Ca P Ca P Ca Ca N Ca Ca N Ca P Ca P Ca Ca N Ca Ca N Ca P Ca P Ca Ca N Ca Ca N Ca P Ca P Ca Ca N Ca Ca N Ca P Ca P Ca Ca N Pb Se Pb Se Pb Se Pb Se Pb Se Pb Se Pb Se Pb Se Pb Se Pb Se Pb Se Pb Se Pb Se Pb Se Pb Se Pb Se Pb Se Pb Se Pb Se Pb Se Pb Se Pb Se Pb Se Pb Se Pb Se Pb Se Pb Se Pb Se Pb Se Pb Se Pb Se Pb Se Pb Se Pb Se Pb Se Pb Se Pb Se Pb Se Pb Se Pb Se", "substrate_atoms": 100, "positions_from_the_learned_potential_A": [[-0.34, 2.35, 7.35], [-3.04, 9.39, 6.89], [-2.44, 2.34, 6.99], [-3.01, 2.35, 9.18], [-9.22, 0.0, 9.16], [-6.71, 2.35, 9.18], [-4.73, 9.39, 9.46], [-0.01, 2.35, 11.27], [-2.28, 9.39, 11.45], [-2.36, 2.35, 11.48], [-4.7, 2.34, 11.75], [-7.08, 9.39, 11.47], [-7.02, 2.35, 11.44], [-2.35, 2.35, 13.82], [0.0, 0.0, 13.82], [-7.05, 2.35, 13.82], [-4.7, 0.0, 13.82], [0.0, 2.35, 16.17], [-2.35, 0.0, 16.17], [-2.35, 2.35, 16.17], [-4.7, 2.35, 16.17], [-7.05, 0.0, 16.17], [-7.05, 2.35, 16.17], [-2.35, 2.35, 18.52], [0.0, 0.0, 18.52], [-7.05, 2.35, 18.52], [-4.7, 0.0, 18.52], [0.0, 2.35, 20.87], [-2.35, 0.0, 20.87], [-2.35, 2.35, 20.87], [-4.7, 2.35, 20.87], [-7.05, 0.0, 20.87], [-7.05, 2.35, 20.87], [-2.35, 2.35, 23.22], [0.0, 0.0, 23.22], [-7.05, 2.35, 23.22], [-4.7, 0.0, 23.22], [-9.39, 2.66, 25.32], [-1.98, 9.38, 25.57], [-2.33, 2.32, 25.66], [-4.69, 1.98, 25.69], [-7.3, 9.38, 25.54], [-7.05, 2.36, 25.52], [-1.78, 2.3, 28.01], [-9.36, 0.02, 27.68], [-7.5, 2.34, 27.8], [-5.08, 9.39, 27.92], [-4.84, 2.54, 29.35], [-7.3, 0.06, 30.01], [-6.96, 2.52, 30.15], [-0.34, 7.04, 7.35], [-3.04, 4.7, 6.89], [-2.44, 7.04, 6.99], [-3.01, 7.04, 9.18], [-9.22, 4.7, 9.16], [-6.71, 7.04, 9.18], [-4.73, 4.69, 9.46], [-0.01, 7.04, 11.27], [-2.28, 4.69, 11.45], [-2.36, 7.04, 11.48], [-4.7, 7.04, 11.75], [-7.08, 4.7, 11.47], [-7.02, 7.04, 11.44], [-2.35, 7.05, 13.82], [0.0, 4.7, 13.82], [-7.05, 7.05, 13.82], [-4.7, 4.7, 13.82], [0.0, 7.05, 16.17], [-2.35, 4.7, 16.17], [-2.35, 7.05, 16.17], [-4.7, 7.05, 16.17], [-7.05, 4.7, 16.17], [-7.05, 7.05, 16.17], [-2.35, 7.05, 18.52], [0.0, 4.7, 18.52], [-7.05, 7.05, 18.52], [-4.7, 4.7, 18.52], [0.0, 7.05, 20.87], [-2.35, 4.7, 20.87], [-2.35, 7.05, 20.87], [-4.7, 7.05, 20.87], [-7.05, 4.7, 20.87], [-7.05, 7.05, 20.87], [-2.35, 7.05, 23.22], [0.0, 4.7, 23.22], [-7.05, 7.05, 23.22], [-4.7, 4.7, 23.22], [-9.39, 6.7, 25.37], [-2.68, 4.69, 25.7], [-2.31, 7.06, 25.64], [-4.69, 7.33, 25.81], [-6.69, 4.7, 25.55], [-7.07, 7.03, 25.52], [-1.89, 7.04, 28.04], [-9.39, 4.66, 27.5], [-7.38, 7.02, 27.87], [-4.76, 4.89, 27.75], [-4.95, 6.67, 30.07], [-8.19, 4.61, 30.08], [-7.25, 6.92, 30.22], [-9.11, 3.75, 54.55], [-2.53, 4.7, 54.55], [-2.52, 4.68, 51.62], [-9.1, 3.74, 51.62], [-9.11, 3.75, 48.41], [-2.53, 4.69, 48.41], [-2.53, 4.69, 45.31], [-9.11, 3.75, 45.31], [-9.11, 3.75, 42.21], [-2.53, 4.69, 42.21], [-2.53, 4.69, 39.11], [-9.11, 3.75, 39.11], [-9.08, 3.71, 35.94], [-2.49, 4.74, 36.04], [-2.37, 4.85, 32.66], [-8.85, 3.9, 32.88], [-5.35, 5.63, 54.55], [-8.16, 6.57, 54.55], [-8.16, 6.56, 51.62], [-5.34, 5.62, 51.62], [-5.35, 5.63, 48.41], [-8.17, 6.57, 48.41], [-8.17, 6.57, 45.31], [-5.35, 5.63, 45.31], [-5.35, 5.63, 42.21], [-8.17, 6.57, 42.21], [-8.17, 6.57, 39.11], [-5.35, 5.63, 39.11], [-5.37, 5.62, 36.0], [-8.2, 6.52, 36.07], [-7.95, 6.99, 32.3], [-5.13, 6.0, 32.98], [-7.23, 9.39, 54.55], [-0.65, 0.94, 54.55], [-0.64, 0.92, 51.62], [-7.22, 9.38, 51.62], [-7.23, 9.39, 48.41], [-0.65, 0.93, 48.41], [-0.65, 0.93, 45.31], [-7.23, 9.39, 45.31], [-7.23, 9.39, 42.21], [-0.65, 0.93, 42.21], [-0.65, 0.93, 39.11], [-7.23, 9.39, 39.11], [-7.31, 0.03, 35.9], [-0.82, 0.85, 34.94], [-0.32, 1.29, 32.2], [-6.57, 0.12, 32.91], [-3.47, 1.87, 54.55], [-6.29, 2.82, 54.55], [-6.28, 2.8, 51.62], [-3.46, 1.86, 51.62], [-3.47, 1.87, 48.41], [-6.29, 2.81, 48.41], [-6.29, 2.81, 45.31], [-3.47, 1.87, 45.31], [-3.47, 1.87, 42.21], [-6.29, 2.81, 42.21], [-6.29, 2.81, 39.11], [-3.47, 1.87, 39.11], [-3.47, 1.93, 36.15], [-6.24, 2.78, 36.05], [-6.21, 2.86, 32.27], [-2.59, 2.48, 30.99], [-1.59, 7.51, 54.55], [-4.41, 8.45, 54.55], [-4.4, 8.44, 51.62], [-1.58, 7.5, 51.62], [-1.59, 7.51, 48.41], [-4.41, 8.45, 48.41], [-4.41, 8.45, 45.31], [-1.59, 7.51, 45.31], [-1.59, 7.51, 42.21], [-4.41, 8.45, 42.21], [-4.41, 8.45, 39.11], [-1.59, 7.51, 39.11], [-1.52, 7.5, 36.15], [-4.47, 8.5, 36.09], [-3.84, 8.54, 33.16], [-2.04, 7.08, 30.97]], "relaxed_positions_A": [[-0.34, 2.35, 7.35], [-3.04, 9.39, 6.89], [-2.44, 2.34, 6.99], [-3.01, 2.35, 9.18], [-9.22, 0.0, 9.16], [-6.71, 2.35, 9.18], [-4.73, 9.39, 9.46], [-0.01, 2.35, 11.27], [-2.28, 9.39, 11.45], [-2.36, 2.35, 11.48], [-4.7, 2.34, 11.75], [-7.08, 9.39, 11.47], [-7.02, 2.35, 11.44], [-2.35, 2.35, 13.82], [0.0, 0.0, 13.82], [-7.05, 2.35, 13.82], [-4.7, 0.0, 13.82], [0.0, 2.35, 16.17], [-2.35, 0.0, 16.17], [-2.35, 2.35, 16.17], [-4.7, 2.35, 16.17], [-7.05, 0.0, 16.17], [-7.05, 2.35, 16.17], [-2.35, 2.35, 18.52], [0.0, 0.0, 18.52], [-7.05, 2.35, 18.52], [-4.7, 0.0, 18.52], [0.0, 2.35, 20.87], [-2.35, 0.0, 20.87], [-2.35, 2.35, 20.87], [-4.7, 2.35, 20.87], [-7.05, 0.0, 20.87], [-7.05, 2.35, 20.87], [-2.35, 2.35, 23.22], [0.0, 0.0, 23.22], [-7.05, 2.35, 23.22], [-4.7, 0.0, 23.22], [-9.4, 2.68, 25.33], [-1.95, 9.38, 25.56], [-2.33, 2.32, 25.69], [-4.7, 1.97, 25.68], [-7.33, 9.37, 25.55], [-7.06, 2.35, 25.55], [-1.8, 2.31, 28.0], [-9.36, 0.03, 27.73], [-7.5, 2.34, 27.8], [-5.1, 9.37, 27.98], [-4.85, 2.52, 29.39], [-7.33, 0.06, 30.01], [-6.97, 2.52, 30.2], [-0.34, 7.04, 7.35], [-3.04, 4.7, 6.89], [-2.44, 7.04, 6.99], [-3.01, 7.04, 9.18], [-9.22, 4.7, 9.16], [-6.71, 7.04, 9.18], [-4.73, 4.69, 9.46], [-0.01, 7.04, 11.27], [-2.28, 4.69, 11.45], [-2.36, 7.04, 11.48], [-4.7, 7.04, 11.75], [-7.08, 4.7, 11.47], [-7.02, 7.04, 11.44], [-2.35, 7.05, 13.82], [0.0, 4.7, 13.82], [-7.05, 7.05, 13.82], [-4.7, 4.7, 13.82], [0.0, 7.05, 16.17], [-2.35, 4.7, 16.17], [-2.35, 7.05, 16.17], [-4.7, 7.05, 16.17], [-7.05, 4.7, 16.17], [-7.05, 7.05, 16.17], [-2.35, 7.05, 18.52], [0.0, 4.7, 18.52], [-7.05, 7.05, 18.52], [-4.7, 4.7, 18.52], [0.0, 7.05, 20.87], [-2.35, 4.7, 20.87], [-2.35, 7.05, 20.87], [-4.7, 7.05, 20.87], [-7.05, 4.7, 20.87], [-7.05, 7.05, 20.87], [-2.35, 7.05, 23.22], [0.0, 4.7, 23.22], [-7.05, 7.05, 23.22], [-4.7, 4.7, 23.22], [-9.4, 6.67, 25.38], [-2.7, 4.69, 25.71], [-2.32, 7.06, 25.68], [-4.7, 7.34, 25.8], [-6.68, 4.69, 25.56], [-7.08, 7.03, 25.55], [-1.92, 7.04, 28.03], [-9.41, 4.66, 27.54], [-7.4, 7.02, 27.87], [-4.77, 4.88, 27.81], [-4.96, 6.74, 30.05], [-8.15, 4.61, 30.08], [-7.27, 6.9, 30.25], [-9.07, 3.75, 54.51], [-2.49, 4.7, 54.51], [-2.48, 4.68, 51.58], [-9.06, 3.74, 51.58], [-9.07, 3.75, 48.37], [-2.49, 4.69, 48.37], [-2.49, 4.69, 45.27], [-9.07, 3.75, 45.27], [-9.07, 3.75, 42.17], [-2.49, 4.69, 42.17], [-2.49, 4.69, 39.07], [-9.07, 3.75, 39.07], [-9.06, 3.72, 35.9], [-2.49, 4.72, 36.03], [-2.4, 4.89, 32.68], [-8.83, 3.97, 32.91], [-5.31, 5.63, 54.51], [-8.13, 6.57, 54.51], [-8.12, 6.56, 51.58], [-5.3, 5.62, 51.58], [-5.31, 5.63, 48.37], [-8.13, 6.57, 48.37], [-8.13, 6.57, 45.27], [-5.31, 5.63, 45.27], [-5.31, 5.63, 42.17], [-8.13, 6.57, 42.17], [-8.13, 6.57, 39.07], [-5.31, 5.63, 39.07], [-5.35, 5.62, 35.93], [-8.16, 6.53, 36.06], [-8.01, 7.02, 32.3], [-5.12, 6.03, 32.97], [-7.19, 9.39, 54.51], [-0.61, 0.94, 54.51], [-0.61, 0.92, 51.58], [-7.18, 9.38, 51.58], [-7.19, 9.39, 48.37], [-0.61, 0.93, 48.37], [-0.61, 0.93, 45.27], [-7.19, 9.39, 45.27], [-7.19, 9.39, 42.17], [-0.61, 0.93, 42.17], [-0.61, 0.93, 39.07], [-7.19, 9.39, 39.07], [-7.26, 0.01, 35.83], [-0.74, 0.88, 35.09], [-0.3, 1.35, 32.23], [-6.55, 0.12, 32.92], [-3.43, 1.87, 54.51], [-6.25, 2.82, 54.51], [-6.24, 2.8, 51.58], [-3.42, 1.86, 51.58], [-3.43, 1.87, 48.37], [-6.25, 2.81, 48.37], [-6.25, 2.81, 45.27], [-3.43, 1.87, 45.27], [-3.43, 1.87, 42.17], [-6.25, 2.81, 42.17], [-6.25, 2.81, 39.07], [-3.43, 1.87, 39.07], [-3.47, 1.9, 36.11], [-6.24, 2.78, 36.05], [-6.19, 2.88, 32.3], [-2.69, 2.42, 31.17], [-1.55, 7.51, 54.51], [-4.37, 8.45, 54.51], [-4.36, 8.44, 51.58], [-1.54, 7.5, 51.58], [-1.55, 7.51, 48.37], [-4.37, 8.45, 48.37], [-4.37, 8.45, 45.27], [-1.55, 7.51, 45.27], [-1.55, 7.51, 42.17], [-4.37, 8.45, 42.17], [-4.37, 8.45, 39.07], [-1.55, 7.51, 39.07], [-1.51, 7.48, 36.12], [-4.41, 8.46, 36.11], [-3.79, 8.58, 33.12], [-2.07, 7.19, 31.03]], "largest_force_eV_per_A": 0.021}, "notes_on_the_results": {"warnings": ["Ca₃PN's bare levels, and so the dipole, are those of its partly filled plane, and may be far from a real surface's. So may the line-up, where the crystals hardly bond.", "Spin–orbit coupling may close or invert PbSe's gap, so its edges may be out by a few tenths of an eV.", "The joined cell has rearranged, moving an atom of Se in PbSe by 1.9 Å, and another search could end elsewhere.", "The comparison with measurements had no search of the whole zone, and took every spin–orbit shift from r²SCAN, so it doesn't test how the edges of PbSe are found here."], "why_null": "Values of valence_offset_eV, conduction_offset_eV, interface_dipole_eV and alignment that aren't known to be sound are left out."}, "run_times": ["structure search with the learned potential PET-MAD and D3 (180 atoms): 563 s on 16 vCPUs (AMD EPYC).", "r²SCAN+rVV10 potentials and edges of a bulk crystal in our DFT code, 2 runs (2 to 5 atoms): 4 s each on 16 vCPUs (AMD EPYC).", "HSE06 band edges of a bulk crystal in our DFT code, 2 runs (2 to 5 atoms): 6 to 7 s each on 16 vCPUs (AMD EPYC).", "r²SCAN+rVV10 relaxation of a slab in our DFT code, 3 runs (80 to 180 atoms): 127 to 1,044 s each on 16 vCPUs (AMD EPYC, Intel Xeon).", "r²SCAN+rVV10 single point of a slab in our DFT code, 3 runs (80 to 180 atoms): 21 to 508 s each on 16 vCPUs (AMD EPYC).", "HSE06 band edges of Ca₃PN, at listed points and over the zone, in our DFT code (5 atoms): 7 s on 16 vCPUs (AMD EPYC).", "HSE06 band edges of PbSe, at listed points and over the zone, in our DFT code (2 atoms): 9 s on 16 vCPUs (Intel Xeon).", "HSE06 band edges of PbSe over the zone, without and with spin–orbit coupling, each started from r²SCAN, in our DFT code (2 atoms): 41 s on 16 vCPUs (Intel Xeon)."]}